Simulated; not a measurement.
{"series": "Pairs of Ta on a site of Hf with a defect on a site of Zr in polar Hf0.5Zr0.5O2 with its cations ordered, at the charge -1", "what_changes": "the partner", "about": "These values are gathered from the members' own records, and the series may have further members that aren't given here. A pair of members is compared in the methods that have both. The methods disagree on it if two put it in opposite orders, each by more than any stated margin, and it's otherwise too close to tell if one is within that margin. Signs are counted likewise. A percentage is null where the mean size is within the margin. Agreement between methods doesn't show that they're right.", "quantities": [{"quantity": "the relaxation volume with the Fermi level tied to the valence band's edge, in Å³", "methods_and_checks": ["Plane-wave PAW DFT, from supercells' stresses, with each method on its own lattice. Against measurements, and as a share of their mean size, HSE06 missed the volumes of 12 dopants in Si, Ge, GaAs and diamond by 20% on average, the pressure shifts of 16 levels in Si, Ge, GaAs and InP by 19%, and the traceless dipoles of 6 defects in Si and diamond by 26%, with every clear sign right. Most of those levels' shifts are largely the band's own. No other host was checked, and so no oxide or nitride."], "members": [{"member": "Al on a site of Zr", "HSE06": -5.1, "DD-r²SCAN": -5.0, "r²SCAN": -5.3}, {"member": "La on a site of Zr", "HSE06": 12.1, "DD-r²SCAN": 12.4, "r²SCAN": 12.2}, {"member": "Y on a site of Zr", "HSE06": 5.1, "DD-r²SCAN": 5.4, "r²SCAN": 5.2}, {"member": "a vacancy of Zr", "HSE06": 1.2, "DD-r²SCAN": 1.0, "r²SCAN": 1.0}], "agreement": {"margin": 0.7, "all methods": {"on_each_member's_sign": {"agree": 4, "disagree": 0}, "on_each_pair's_order": {"agree": 6, "disagree": 0}}, "DD-r²SCAN against HSE06": {"on_each_member's_sign": {"agree": 4, "disagree": 0}, "on_each_pair's_order": {"agree": 6, "disagree": 0}, "mean_difference": 0.125, "mean_absolute_difference_as_percent_of_the_mean_size": 3.8, "mean_absolute_difference_in_changes_between_members_as_percent_of_their_mean_size": 3.1}, "r²SCAN against HSE06": {"on_each_member's_sign": {"agree": 4, "disagree": 0}, "on_each_pair's_order": {"agree": 6, "disagree": 0}, "mean_difference": -0.05, "mean_absolute_difference_as_percent_of_the_mean_size": 2.6, "mean_absolute_difference_in_changes_between_members_as_percent_of_their_mean_size": 2.2}}}]}